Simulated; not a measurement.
{"property": "how strain changes a point defect's energies", "host": "zinc-blende InP", "formula": "InP", "defect": "an interstitial H paired with an interstitial H", "symbol": "H_i–H_i", "method": "Plane-wave PAW DFT, in a supercell of 256 sites with one k-point away from Γ, Gaussian smearing of 0.01 eV and no symmetry, at 0 K and without vibrations, dispersion or spin–orbit coupling. Each charge starts from its own lowest site, structure and spin, which a search of many sites, rebonded shapes and random moves had found in r²SCAN and HSE06, without strain and with an older build. HSE06 relaxed the atoms to 0.005 eV/Å without strain, and to 0.01 at each strain of the series. DD-r²SCAN and r²SCAN each moved the atoms again, without strain. Each method has its own lattice and elastic constants, and its cutoff's middle is 510 eV in HSE06, 570 eV in DD-r²SCAN and 570 eV in r²SCAN. DD-r²SCAN is a dielectric-dependent global hybrid on r²SCAN, whose 10.3% of exact exchange is the inverse of r²SCAN's optical permittivity. Each relaxed cell was searched for lower electronic states. A strained one starts from the unstrained structure and magnetic order, so another form may come lower under strain. Dipoles come from the stress less the perfect supercell's, averaged over the defect's own symmetry. Charged formation energies have Kumagai and Oba's correction, with r²SCAN's static permittivity and its slope in the strain. Their dipoles take the band edge's own slope, in place of the program's estimated offset.", "known_error": "Against measurements, and as a share of their mean size, HSE06 missed the volumes of 12 dopants in Si, Ge, GaAs and diamond by 20% on average, the pressure shifts of 16 levels in Si, Ge, GaAs and InP by 19%, and the traceless dipoles of 6 defects in Si and diamond by 26%, with every clear sign right. Most of those levels' shifts are largely the band's own. No other host was checked, and so no oxide or nitride.", "definitions": "Strain and stress are positive in tension. The conventional cell's a lies along x and its b in the plane of x and y, and tensors are listed as xx, yy, zz, yz, xz and xy. The elastic dipole is minus the formation energy's slope in the strain, with the atoms' chemical potentials fixed. The relaxation volume is that energy's slope in the pressure, where 1 Å³ is 6.24 meV/GPa. It's the crystal's change of volume at a fixed number of sites. An atom's listed neighbours are only its nearest, and may leave out bonds that are over about a tenth longer. A charged defect's values depend on where its electrons go, and have the Fermi level tied to the valence band's top unless they name the conduction band. Where a strain splits either edge, dipoles and slopes take its mean, while the series takes the highest valence state and the lowest conduction one. Under biaxial strain the crystal is a film on the named plane with a free face, and under uniaxial stress a bar along the named direction with free sides, both by linear elasticity. Slopes are for the printed orientation under each equivalent plane or direction. The series takes at each sign the one that lowers the energy most, as if the defect could turn. Each charge is oriented and turned by itself, so the difference of two charges' printed slopes needn't be a level's.", "notes": ["At the charge +2: In the search this pair lay above its separated parts at every Fermi level, so it isn't bound, and would last only while they can't move."], "host_crystal": {"space_group": "F-43m", "a_b_c_Å": {"HSE06": [5.902, 5.902, 5.902], "DD-r²SCAN": [5.892, 5.892, 5.892], "r²SCAN": [5.907, 5.907, 5.907]}, "volume_per_atom_Å3": {"HSE06": 25.7, "DD-r²SCAN": 25.57, "r²SCAN": 25.76}, "bulk_modulus_GPa": {"HSE06": 69, "DD-r²SCAN": 71, "r²SCAN": 68}, "elastic_constants_in_HSE06_GPa": {"C11": 100, "C12": 54, "C44": 47}, "band_gap_eV": {"HSE06": 1.36, "DD-r²SCAN": 1.53, "r²SCAN": 1.03}, "gap_under_pressure_meV_per_GPa": {"HSE06": 88.6, "DD-r²SCAN": 87.6, "r²SCAN": 85.4}, "dipole_to_add_per_unit_charge_for_the_conduction_band_in_HSE06_eV": [6.1, 6.1, 6.1, 0.0, 0.0, 0.0]}, "states": [{"charge": 2, "net_spin_μB": 0, "structure_in_HSE06": {"point_group_within_0.04_Å": "1", "in_words": "One H lies between the sites, with 1 P at 1.42 Å. A second has the same distances. The host's other largest moves are In by 0.69 Å, In by 0.65 Å, P by 0.39 Å and P by 0.36 Å.", "nearest_atoms_Å": ["H -0.77 -0.42 -1.42", "H 0.77 0.42 1.42", "P -1.80 0.17 -0.65", "P 1.61 -0.28 2.32", "In -0.40 1.97 0.42", "In 0.28 -1.93 -2.67"]}, "Bader_charges_and_volumes_in_HSE06": "H -0.54 e and 9.3 Å³; H -0.54 e and 9.3 Å³; the perfect host's In +0.99 e and 21.4 Å³; the perfect host's P -0.99 e and 30.0 Å³", "elastic_dipole_eV": {"HSE06": [12.1, 13.7, 12.4, 0.4, 0.0, -2.5], "DD-r²SCAN": [12.1, 13.7, 12.3, 0.4, 0.0, -2.3], "r²SCAN": [11.9, 13.4, 12.1, 0.4, 0.0, -2.2]}, "relaxation_volume_Å3": {"HSE06": 29.5, "DD-r²SCAN": 28.6, "r²SCAN": 29.2}, "relaxation_volume_with_the_Fermi_level_at_the_conduction_band_Å3": {"HSE06": 57.9, "DD-r²SCAN": 56.7, "r²SCAN": 56.6}, "slopes_of_the_formation_energy": {"meV_per_%_of_biaxial_strain": {"(0 0 1)": {"HSE06": -127, "DD-r²SCAN": -124, "r²SCAN": -121}, "(0 1 0)": {"HSE06": -98, "DD-r²SCAN": -94, "r²SCAN": -94}, "(1 0 0)": {"HSE06": -131, "DD-r²SCAN": -129, "r²SCAN": -125}}, "meV_per_%_of_strain_under_uniaxial_stress": {"[1 1 0]": {"HSE06": -37, "DD-r²SCAN": -38, "r²SCAN": -38}, "[1 -1 0]": {"HSE06": -88, "DD-r²SCAN": -84, "r²SCAN": -82}, "[1 0 -1], [1 0 1]": {"HSE06": -48, "DD-r²SCAN": -47, "r²SCAN": -47}, "[0 1 1]": {"HSE06": -69, "DD-r²SCAN": -68, "r²SCAN": -66}, "[0 1 -1]": {"HSE06": -61, "DD-r²SCAN": -60, "r²SCAN": -58}}}}, {"charge": 0, "net_spin_μB": 0, "structure_in_HSE06": {"point_group_within_0.04_Å": "-42m", "in_words": "One H lies between the sites, with 1 H at 0.75 Å, 2 In at 2.42 Å, 1 P at 2.57 Å and 2 In at 2.85 Å. A second has the same distances.", "nearest_atoms_Å": ["H 0.00 -0.38 0.00", "H 0.00 0.38 0.00", "In -1.52 -1.50 -1.52", "In 1.52 1.50 -1.52", "In 1.52 -1.50 1.52", "In -1.52 1.50 1.52", "P 0.00 -2.94 0.00", "P 0.00 2.94 0.00"]}, "Bader_charges_and_volumes_in_HSE06": "H -0.05 e and 4.7 Å³; H -0.05 e and 4.7 Å³", "elastic_dipole_eV": {"HSE06": [2.7, 1.8, 2.7, 0.0, 0.0, 0.0], "DD-r²SCAN": [2.8, 2.0, 2.8, 0.0, 0.0, 0.0], "r²SCAN": [2.7, 1.9, 2.7, 0.0, 0.0, 0.0]}, "relaxation_volume_Å3": {"HSE06": 5.5, "DD-r²SCAN": 5.7, "r²SCAN": 5.8}, "slopes_of_the_formation_energy": {"meV_per_%_of_biaxial_strain": {"(0 0 1), (1 0 0)": {"HSE06": -16, "DD-r²SCAN": -17, "r²SCAN": -17}, "(0 1 0)": {"HSE06": -34, "DD-r²SCAN": -34, "r²SCAN": -34}}, "meV_per_%_of_strain_under_uniaxial_stress": {"[1 1 0], [1 -1 0], [0 1 1], [0 1 -1]": {"HSE06": -8, "DD-r²SCAN": -9, "r²SCAN": -8}, "[1 0 -1], [1 0 1]": {"HSE06": -17, "DD-r²SCAN": -17, "r²SCAN": -17}}}}], "levels": [{"transition": "(+2/0)", "notes": ["In r²SCAN it lies outside the gap."], "above_the_valence_band_eV": {"HSE06": 0.19, "DD-r²SCAN": 0.15, "r²SCAN": -0.08}, "growth_of_its_distance_from_the_valence_band_meV_per_GPa": {"HSE06": -75, "DD-r²SCAN": -71, "r²SCAN": -73}, "growth_of_its_distance_from_the_conduction_band_meV_per_GPa": {"HSE06": 163, "DD-r²SCAN": 159, "r²SCAN": 158}}], "agreement_of_the_methods": "Each of the defect's volumes and slopes has 3 methods. Of the 17 that aren't close to zero, they agree on every sign, and their range is a median 4% of the largest size. They agree on the order of the charges' volumes.", "series_in_HSE06": {"hydrostatic_pressure": {"volume_change_%": [-1.5, 0.0, 1.5], "pressure_GPa": [1.08, 0.0, -1.0], "band_gap_eV": [1.456, 1.364, 1.272], "charge_+2": {"change_in_formation_energy_meV": [192, 0, -189], "the_same_at_the_conduction_band_meV": [376, 0, -373], "mean_distance_from_H_to_its_1_nearest_P_Å": [1.419, 1.421, 1.421]}, "charge_0": {"change_in_formation_energy_meV": [37, 0, -35], "mean_distance_from_H_to_its_1_nearest_H_Å": [0.749, 0.749, 0.75]}, "(+2/0)_above_the_valence_band_eV": [0.114, 0.192, 0.269]}, "biaxial_strain_on_(0 0 1)_unless_another_is_named": {"strain_%": [-2.0, -1.0, 0.0, 1.0, 2.0], "stress_GPa": [-2.05, -0.99, 0.0, 0.94, 1.82], "volume_change_per_unit_strain": 0.93, "band_gap_eV": [1.398, 1.384, 1.364, 1.24, 1.119], "rise_of_the_valence_top_beyond_its_mean_slope_meV": [75, 36, 0, 66, 127], "what_spin–orbit_coupling_would_add_to_that_rise_meV": [-3, -2, 0, -21, -28], "charge_+2": {"plane": ["(0 1 0)", "(0 1 0)", null, "(1 0 0)", "(1 0 0)"], "change_in_formation_energy_meV": [312, 161, 0, -4, -25], "the_same_at_the_conduction_band_meV": [380, 201, 0, -252, -515], "mean_distance_from_H_to_its_1_nearest_P_Å": [1.421, 1.421, 1.421, 1.422, 1.423]}, "charge_0": {"plane": ["(0 0 1)", "(0 0 1)", null, "(0 1 0)", "(0 1 0)"], "change_in_formation_energy_meV": [41, 18, 0, -32, -58], "mean_distance_from_H_to_its_1_nearest_H_Å": [0.75, 0.75, 0.749, 0.751, 0.751]}, "(+2/0)_above_the_valence_band_eV": [0.056, 0.121, 0.192, 0.178, 0.175]}, "uniaxial_stress_along_[1 1 0]_unless_another_is_named": {"strain_%": [-1.0, 0.0, 1.0], "stress_GPa": [-0.97, 0.0, 0.94], "volume_change_per_unit_strain": 0.46, "band_gap_eV": [1.339, 1.364, 1.302], "rise_of_the_valence_top_beyond_its_mean_slope_meV": [51, 0, 32], "what_spin–orbit_coupling_would_add_to_that_rise_meV": [-18, 0, -8], "charge_+2": {"direction": ["[1 1 0]", null, "[1 -1 0]"], "change_in_formation_energy_meV": [140, 0, -29], "the_same_at_the_conduction_band_meV": [90, 0, -153], "mean_distance_from_H_to_its_1_nearest_P_Å": [1.421, 1.421, 1.421]}, "charge_0": {"direction": ["[1 1 0]", null, "[1 0 -1]"], "change_in_formation_energy_meV": [9, 0, -16], "mean_distance_from_H_to_its_1_nearest_H_Å": [0.749, 0.749, 0.75]}, "(+2/0)_above_the_valence_band_eV": [0.126, 0.192, 0.198]}}, "run_times": ["HSE06 relaxation and search for lower states of the perfect supercell, in the DFT code (256 atoms): 87 s on one H200.", "HSE06 relaxation and search for lower states, in the DFT code, 2 runs (258 atoms): 107 to 113 s each on one H200.", "HSE06 relaxations and searches for lower states under strain of the perfect supercell, in the DFT code, 6 runs (256 atoms): 165 to 323 s each on one H200.", "HSE06 relaxations and searches for lower states under strain of the perfect supercell, in the DFT code (256 atoms): 186 s on one H100.", "HSE06 relaxations and searches for lower states under strain, in the DFT code, 2 runs (258 atoms): 688 to 777 s each on one H200.", "DD-r²SCAN relaxation and search for lower states of the perfect supercell, in the DFT code (256 atoms): 119 s on one H200.", "DD-r²SCAN relaxation and search for lower states, in the DFT code, 2 runs (258 atoms): 135 to 145 s each on one H200.", "r²SCAN relaxation and search for lower states of the perfect supercell, in the DFT code (256 atoms): 238 s on 32 vCPUs (AMD EPYC).", "r²SCAN relaxation and search for lower states, in the DFT code, 2 runs (258 atoms): 249 to 284 s each on 32 vCPUs (AMD EPYC)."]}